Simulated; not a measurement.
{"material": "Fd-3m Si(100) on Cc Cu₂SiS₃(010)", "family": "junctions of semiconductors and insulators", "design": {"substrate": "Cu2SiS3", "film": "Si", "fit": 1}, "method": "One abrupt interface between two stoichiometric slabs in vacuum, at 0 K, with the film strained to the substrate. Each crystal was relaxed beforehand in r²SCAN+rVV10 in VASP. The learned potential PET-MAD ranked its faces and endings, and with D3 chose the arrangement, and but for a ferromagnet set the film's thinning and inner displacements and each slab's far face, which DFT holds as they are. r²SCAN+rVV10 in our DFT code (PAW, 480 eV, dipole correction) relaxed up to 6 Å on each side of the interface, and the same atoms of each slab alone, for up to three pairs of endings. The values are those of the pair with the highest work of separation less what its two cuts cost in the potential. Band edges are those of the unstrained bulk crystals in HSE06, plus any spin–orbit shift from r²SCAN in VASP, lined up by the atoms' potentials in each slab's middle, and followed to the interface along any field there.", "check_against_measurements": {"summary": "The valence offsets were compared with published measurements on 103 pairs, whatever face was measured, and the conduction offsets on 40, many of them derived from measured gaps. They were 0.91 and 0.93 eV off (root mean square). Half of the valence offsets were within 0.38 eV, but 19 missed by over 1 eV, and the worst by 3.9 eV. Sorted afterwards, those with a face that is said to be made neutral by a partly filled plane, or with a warning of a field, did no better than predicting no change, and those with a gap of over 6 eV were about 1.2 eV off. The work and the dipole are unchecked. About a fifth of the library was added after this comparison: most of its magnets, ordered alloys and semimetals, every crystal of over 24 atoms, and those with Pr, Nd or a noble gas.", "properties": {"valence offset": {"bar": "missed, with a mean error in a change of 0.92 eV, against a bar of 0.35 and 1.76 for predicting no change", "least_change_taken_as_resolved": "0.95 eV"}, "conduction offset": {"bar": "missed, with a mean error in a change of 0.70 eV, against a bar of 0.35 and 1.42 for predicting no change", "least_change_taken_as_resolved": "0.95 eV"}}}, "known_limit": "Our DFT code often warns that a k-mesh, which is shifted off Γ, lacks the crystal's symmetry. For 107 bulk crystals with that warning, the HSE06 gaps were within 0.1 eV of VASP's. Its effect on the slabs is untested. A slab of diamond, Si, Ge or a Si–Ge alloy has its far face, away from the interface, capped with hydrogen, which the counts of atoms include.", "warnings": ["Nothing tests whether the two crystals would react, or whether this interface could be grown. Other faces, endings or oxygen contents can give very different values."], "substrate": {"formula": "Cu2SiS3", "space_group": "Cc", "lattice_lengths_A": [6.284, 11.067, 6.266], "face": "(010)", "cells_in_the_ending": 1, "outer_planes_before_relaxing": "CuSiS₂, Cu₂S₂ at 1.9 Å", "hse06_gap_eV": 2.51, "spin_orbit_coupling_included": true, "bare_ionisation_energy_eV": 6.07, "bare_electron_affinity_eV": 3.56}, "film": {"formula": "Si", "space_group": "Fd-3m", "lattice_lengths_A": [5.431, 5.431, 5.431], "face": "(100)", "cells_in_the_ending": 1, "outer_planes_before_relaxing": "Si, Si at 1.4 Å, Si at 2.7 Å", "hse06_gap_eV": 1.12, "spin_orbit_coupling_included": false, "bare_ionisation_energy_eV": 5.25, "bare_electron_affinity_eV": 4.14}, "fit": "8 cells of Si(100) on 3 of Cu₂SiS₃(010), with [01-1] along [101], in 112.1 Å² and 296 atoms; the film is strained by −0.6% and −4.3% in the plane and +2.2% along its normal", "values": {"valence_offset_eV": 0.63, "conduction_offset_eV": -0.76, "work_of_separation_J_per_m2": 1.1, "shortest_distance_across_A": 2.22, "interface_dipole_eV": -0.18, "alignment": "straddling (type I), with the lower conduction edge in Si and the higher valence edge in Si"}, "standard_errors": {}, "definitions": {"valence_offset_eV": "The film's valence edge less the substrate's.", "conduction_offset_eV": "The film's conduction edge less the substrate's.", "work_of_separation_J_per_m2": "The energy to part the interface into two relaxed slabs, with the film still strained.", "shortest_distance_across_A": "The shortest distance between an atom of the substrate and one of the film.", "interface_dipole_eV": "How far joining raises the film's levels against the substrate's, from where a common vacuum level puts them."}, "search": ["the learned potential PET-MAD, with D3's dispersion, relaxed 32 placings, and has a work of separation of 1.19 J/m² for this one", "Cu₂SiS₃ ends, before relaxing and in one cell of its face, in CuSiS₂, Cu₂S₂ at 1.9 Å", "Si ends, before relaxing and in one cell of its face, in Si, Si at 1.4 Å, Si at 2.7 Å"], "other_endings": [], "bonding": "shortest distance across 2.22 Å (Si–Cu, the film's atom first); contacts within 1.17 times their covalent radii and 0.7 Å of both atoms' shortest: Si–Cu 3.6 per nm² at 2.22–2.72 Å, Si–S 5.4 per nm² at 2.23–2.35 Å, Si–Si 1.8 per nm² at 2.36–2.46 Å", "structure": {"cell_A": [[4.291, 5.966, 0.0], [-14.509, 5.966, 0.0], [0.0, 0.0, 60.48]], "symbols": "S S Si Cu S Cu Cu S Cu Si S S S S Si Cu S Cu Cu S Cu Si S S S S Si Cu S Cu Cu S Cu Si S S S S Si Cu S Cu Cu S Cu Si S S S S Si Cu S Cu Cu S Cu Si S S S S Si Cu S Cu Cu S Cu Si S S S S Si Cu S Cu Cu S Cu Si S S S S Si Cu S Cu Cu S Cu Si S S S S Si Cu S Cu Cu S Cu Si S S S S Si Cu S Cu Cu S Cu Si S S S S Si Cu S Cu Cu S Cu Si S S S S Si Cu S Cu Cu S Cu Si S S Si Si Si Si Si Si Si Si Si Si Si Si Si Si Si Si Si H H Si Si Si Si Si Si Si Si Si Si Si Si Si Si Si Si Si H H Si Si Si Si Si Si Si Si Si Si Si Si Si Si Si Si Si H H Si Si Si Si Si Si Si Si Si Si Si Si Si Si Si Si Si H H Si Si Si Si Si Si Si Si Si Si Si Si Si Si Si Si Si H H Si Si Si Si Si Si Si Si Si Si Si Si Si Si Si Si Si H H Si Si Si Si Si Si Si Si Si Si Si Si Si Si Si Si Si H H Si Si Si Si Si Si Si Si Si Si Si Si Si Si Si Si Si H H", "substrate_atoms": 144, "positions_from_the_learned_potential_A": [[-8.11, 8.29, 7.33], [-10.44, 5.19, 7.47], [-6.49, 9.25, 8.18], [-8.64, 6.3, 8.21], [-5.05, 8.29, 9.35], [-7.05, 2.97, 9.32], [-5.05, 5.96, 9.44], [-9.22, 11.24, 9.62], [-6.08, 8.96, 11.26], [-8.15, 6.1, 11.31], [-8.23, 8.19, 11.34], [-10.24, 5.31, 11.41], [-9.09, 11.27, 13.1], [-5.11, 8.2, 13.2], [-5.02, 6.11, 13.2], [-9.23, 8.96, 13.23], [-10.4, 5.27, 14.91], [-1.99, 5.98, 14.97], [-6.11, 8.96, 15.09], [-8.26, 8.26, 15.15], [-5.11, 5.97, 16.83], [-9.14, 9.09, 16.86], [-9.23, 11.18, 16.86], [-4.96, 8.28, 16.96], [-8.1, 8.28, 18.64], [-10.39, 5.22, 18.73], [-6.01, 9.09, 18.73], [-8.24, 5.97, 18.77], [-5.12, 8.26, 20.44], [-7.27, 3.0, 20.51], [-5.12, 5.98, 20.62], [-9.24, 11.24, 20.69], [-6.1, 8.96, 22.36], [-8.16, 6.11, 22.39], [-8.24, 8.2, 22.4], [-10.24, 5.3, 22.49], [-9.06, 11.25, 24.13], [-5.08, 8.2, 24.25], [-5.03, 6.1, 24.28], [-9.23, 8.98, 24.27], [-10.41, 5.33, 25.97], [-1.87, 6.11, 26.16], [-6.11, 9.01, 26.06], [-8.24, 8.32, 26.15], [-5.3, 5.18, 27.73], [-9.14, 8.74, 28.02], [-9.25, 11.16, 27.86], [-5.29, 8.59, 28.13], [0.13, 2.33, 7.33], [2.09, 5.19, 7.47], [1.75, 3.28, 8.18], [-0.4, 0.33, 8.21], [-11.32, 8.29, 9.35], [-9.03, 8.93, 9.32], [-11.31, 5.96, 9.44], [-0.97, 5.27, 9.62], [-12.34, 8.96, 11.26], [-14.41, 6.1, 11.31], [0.01, 2.23, 11.34], [2.29, 5.31, 11.41], [-0.84, 5.3, 13.1], [-11.38, 8.2, 13.2], [-11.29, 6.11, 13.2], [-0.99, 2.99, 13.23], [2.13, 5.27, 14.91], [-8.26, 5.98, 14.97], [2.13, 3.0, 15.09], [-0.01, 2.29, 15.15], [-11.37, 5.97, 16.83], [-0.9, 3.12, 16.86], [-0.99, 5.22, 16.86], [-11.23, 8.28, 16.96], [0.14, 2.32, 18.64], [2.14, 5.22, 18.73], [2.23, 3.12, 18.73], [0.0, 0.01, 18.77], [-11.39, 8.26, 20.44], [-9.24, 8.96, 20.51], [-11.39, 5.98, 20.62], [-1.0, 5.27, 20.69], [2.15, 2.99, 22.36], [0.09, 0.14, 22.39], [-0.0, 2.23, 22.4], [2.29, 5.3, 22.49], [-0.86, 5.31, 24.2], [-11.34, 8.2, 24.18], [-11.29, 6.12, 24.25], [-1.04, 3.0, 24.28], [2.16, 5.25, 25.98], [-8.25, 6.06, 26.03], [-12.31, 8.95, 26.05], [0.09, 2.24, 26.09], [-11.38, 5.9, 28.03], [-0.65, 2.54, 28.05], [-0.83, 4.94, 27.83], [-11.25, 8.27, 27.92], [-1.85, 8.29, 7.33], [-4.17, 5.19, 7.47], [-4.51, 3.28, 8.18], [-2.37, 6.3, 8.21], [-3.07, 2.32, 9.35], [-0.79, 2.97, 9.32], [1.22, 5.96, 9.44], [-7.24, 5.27, 9.62], [-4.1, 2.99, 11.26], [-1.88, 6.1, 11.31], [-1.97, 8.19, 11.34], [-3.97, 5.31, 11.41], [-7.11, 5.3, 13.1], [-3.14, 2.23, 13.2], [1.24, 6.11, 13.2], [-7.25, 2.99, 13.23], [-4.14, 5.27, 14.91], [-0.01, 0.01, 14.97], [-4.13, 3.0, 15.09], [-1.99, 8.26, 15.15], [1.16, 5.97, 16.83], [-7.17, 3.12, 16.86], [-7.26, 5.22, 16.86], [-2.99, 2.32, 16.96], [-1.83, 8.28, 18.64], [-4.12, 5.22, 18.73], [-4.04, 3.12, 18.73], [-1.97, 5.97, 18.77], [-3.15, 2.29, 20.44], [-1.0, 3.0, 20.51], [1.14, 5.98, 20.62], [-7.27, 5.27, 20.69], [-4.12, 2.99, 22.36], [-1.89, 6.11, 22.39], [-1.98, 8.2, 22.4], [-3.98, 5.3, 22.49], [-7.11, 5.29, 24.2], [-3.18, 2.23, 24.31], [1.24, 6.1, 24.3], [-7.21, 2.97, 24.33], [-4.03, 5.29, 25.96], [-14.5, 5.97, 25.97], [-4.13, 2.97, 26.31], [-2.06, 8.37, 26.34], [1.4, 5.43, 28.28], [-3.18, 8.97, 28.09], [-7.49, 5.36, 28.05], [-2.77, 2.03, 27.95], [-10.43, 4.32, 51.74], [-4.78, 8.91, 50.44], [-5.85, 7.41, 49.03], [-7.38, 8.55, 47.68], [-6.31, 10.04, 46.26], [-4.76, 8.92, 44.9], [-5.84, 7.43, 43.49], [-7.38, 8.55, 42.13], [-6.31, 10.04, 40.71], [-4.76, 8.92, 39.35], [-5.84, 7.43, 37.94], [-7.38, 8.55, 36.58], [-6.31, 10.04, 35.16], [-4.72, 8.97, 33.79], [-5.76, 7.49, 32.36], [-7.23, 8.61, 30.92], [-6.3, 10.18, 29.42], [-9.57, 5.52, 51.89], [-6.41, 9.91, 53.15], [-8.29, 7.3, 51.74], [-6.93, 5.92, 50.44], [-8.0, 4.43, 49.03], [-9.53, 5.57, 47.68], [-8.45, 7.06, 46.26], [-6.91, 5.94, 44.9], [-7.98, 4.45, 43.49], [-9.53, 5.57, 42.13], [-8.45, 7.06, 40.71], [-6.91, 5.94, 39.35], [-7.98, 4.45, 37.94], [-9.53, 5.57, 36.58], [-8.45, 7.06, 35.16], [-6.87, 6.0, 33.79], [-7.93, 4.51, 32.37], [-9.46, 5.59, 30.92], [-8.29, 7.06, 29.52], [-7.42, 8.51, 51.89], [-8.55, 6.93, 53.15], [-13.52, 6.56, 51.74], [-12.17, 5.18, 50.44], [-8.94, 9.65, 49.03], [-10.47, 10.79, 47.68], [-13.69, 6.31, 46.26], [-12.14, 5.19, 44.9], [-8.93, 9.67, 43.49], [-10.47, 10.79, 42.13], [-13.69, 6.31, 40.71], [-12.14, 5.19, 39.35], [-8.93, 9.67, 37.94], [-10.47, 10.79, 36.58], [-13.69, 6.31, 35.16], [-12.14, 5.2, 33.73], [-8.92, 9.68, 32.25], [-10.57, 10.8, 30.92], [0.36, 0.62, 29.5], [-12.66, 7.76, 51.89], [-13.79, 6.18, 53.15], [-11.38, 9.54, 51.74], [-10.02, 8.16, 50.44], [-11.09, 6.67, 49.03], [-12.62, 7.8, 47.68], [-11.55, 9.29, 46.26], [-10.0, 8.18, 44.9], [-11.07, 6.68, 43.49], [-12.62, 7.8, 42.13], [-11.55, 9.29, 40.71], [-10.0, 8.18, 39.35], [-11.07, 6.68, 37.94], [-12.62, 7.8, 36.58], [-11.55, 9.29, 35.16], [-10.0, 8.19, 33.72], [-11.09, 6.71, 32.25], [-12.7, 7.86, 30.88], [2.43, 3.71, 29.51], [-10.51, 10.74, 51.89], [-11.64, 9.16, 53.15], [-2.1, 2.83, 51.74], [-0.75, 1.45, 50.44], [2.48, 5.92, 49.03], [0.94, 7.06, 47.68], [-2.27, 2.58, 46.26], [-0.73, 1.46, 44.9], [2.49, 5.94, 43.49], [0.95, 7.06, 42.13], [-2.27, 2.58, 40.71], [-0.73, 1.46, 39.35], [2.49, 5.94, 37.94], [0.95, 7.06, 36.58], [-2.27, 2.58, 35.16], [-0.77, 1.42, 33.79], [2.44, 5.87, 32.38], [0.81, 6.98, 31.13], [-3.0, 2.93, 29.97], [-1.24, 4.03, 51.89], [-2.37, 2.45, 53.15], [0.04, 5.81, 51.74], [1.4, 4.43, 50.44], [0.33, 2.94, 49.03], [-1.2, 4.08, 47.68], [-0.13, 5.56, 46.26], [1.42, 4.45, 44.9], [0.35, 2.96, 43.49], [-1.2, 4.07, 42.13], [-0.13, 5.56, 40.71], [1.42, 4.45, 39.35], [0.35, 2.96, 37.94], [-1.2, 4.07, 36.58], [-0.13, 5.56, 35.16], [1.37, 4.39, 33.8], [0.3, 2.9, 32.36], [-1.32, 4.06, 31.12], [-0.82, 5.9, 29.81], [0.91, 7.01, 51.89], [-0.23, 5.44, 53.15], [-5.2, 5.07, 51.74], [-3.84, 3.69, 50.44], [-4.91, 2.19, 49.03], [-6.44, 3.33, 47.68], [-5.36, 4.82, 46.26], [-3.82, 3.7, 44.9], [-4.89, 2.21, 43.49], [-6.44, 3.33, 42.13], [-5.36, 4.82, 40.71], [-3.82, 3.7, 39.35], [-4.89, 2.21, 37.94], [-6.44, 3.33, 36.58], [-5.36, 4.82, 35.16], [-3.81, 3.7, 33.9], [-4.87, 2.16, 32.6], [-6.23, 3.38, 31.22], [-4.76, 4.47, 29.78], [-4.33, 6.27, 51.89], [-5.46, 4.69, 53.15], [-3.05, 8.05, 51.74], [-1.69, 6.67, 50.44], [-2.76, 5.18, 49.03], [-4.29, 6.31, 47.68], [-3.22, 7.8, 46.26], [-1.67, 6.68, 44.9], [-2.75, 5.19, 43.49], [-4.29, 6.31, 42.13], [-3.22, 7.8, 40.71], [-1.67, 6.68, 39.35], [-2.75, 5.19, 37.94], [-4.29, 6.31, 36.58], [-3.22, 7.8, 35.16], [-1.7, 6.65, 33.91], [-2.78, 5.2, 32.51], [-4.18, 6.34, 31.05], [-2.58, 7.57, 29.88], [-6.48, 3.29, 51.89], [-3.32, 7.67, 53.15]], "relaxed_positions_A": [[-8.11, 8.29, 7.33], [-10.44, 5.19, 7.47], [-6.49, 9.25, 8.18], [-8.64, 6.3, 8.21], [-5.05, 8.29, 9.35], [-7.05, 2.97, 9.32], [-5.05, 5.96, 9.44], [-9.22, 11.24, 9.62], [-6.08, 8.96, 11.26], [-8.15, 6.1, 11.31], [-8.23, 8.19, 11.34], [-10.24, 5.31, 11.41], [-9.09, 11.27, 13.1], [-5.11, 8.2, 13.2], [-5.02, 6.11, 13.2], [-9.23, 8.96, 13.23], [-10.4, 5.27, 14.91], [-1.99, 5.98, 14.97], [-6.11, 8.96, 15.09], [-8.26, 8.26, 15.15], [-5.11, 5.97, 16.83], [-9.14, 9.09, 16.86], [-9.23, 11.18, 16.86], [-4.96, 8.28, 16.96], [-8.1, 8.28, 18.64], [-10.39, 5.22, 18.73], [-6.01, 9.09, 18.73], [-8.24, 5.97, 18.77], [-5.12, 8.26, 20.44], [-7.27, 3.0, 20.51], [-5.12, 5.98, 20.62], [-9.24, 11.24, 20.69], [-6.1, 8.96, 22.36], [-8.16, 6.11, 22.39], [-8.24, 8.2, 22.4], [-10.24, 5.3, 22.49], [-9.07, 11.26, 24.14], [-5.08, 8.22, 24.24], [-5.01, 6.12, 24.27], [-9.23, 8.99, 24.27], [-10.41, 5.34, 25.98], [-1.92, 6.12, 26.17], [-6.07, 9.02, 26.07], [-8.23, 8.37, 26.16], [-5.3, 5.03, 27.75], [-9.15, 8.73, 28.02], [-9.27, 11.16, 27.86], [-5.26, 8.58, 28.13], [0.13, 2.33, 7.33], [2.09, 5.19, 7.47], [1.75, 3.28, 8.18], [-0.4, 0.33, 8.21], [-11.32, 8.29, 9.35], [-9.03, 8.93, 9.32], [-11.31, 5.96, 9.44], [-0.97, 5.27, 9.62], [-12.34, 8.96, 11.26], [-14.41, 6.1, 11.31], [0.01, 2.23, 11.34], [2.29, 5.31, 11.41], [-0.84, 5.3, 13.1], [-11.38, 8.2, 13.2], [-11.29, 6.11, 13.2], [-0.99, 2.99, 13.23], [2.13, 5.27, 14.91], [-8.26, 5.98, 14.97], [2.13, 3.0, 15.09], [-0.01, 2.29, 15.15], [-11.37, 5.97, 16.83], [-0.9, 3.12, 16.86], [-0.99, 5.22, 16.86], [-11.23, 8.28, 16.96], [0.14, 2.32, 18.64], [2.14, 5.22, 18.73], [2.23, 3.12, 18.73], [0.0, 0.01, 18.77], [-11.39, 8.26, 20.44], [-9.24, 8.96, 20.51], [-11.39, 5.98, 20.62], [-1.0, 5.27, 20.69], [2.15, 2.99, 22.36], [0.09, 0.14, 22.39], [-0.0, 2.23, 22.4], [2.29, 5.3, 22.49], [-0.86, 5.32, 24.21], [-11.34, 8.2, 24.18], [-11.28, 6.12, 24.26], [-1.05, 3.01, 24.28], [2.15, 5.25, 26.0], [-8.27, 6.11, 26.01], [-12.29, 8.95, 26.05], [0.1, 2.26, 26.09], [-11.38, 5.88, 28.04], [-0.67, 2.54, 28.04], [-0.88, 4.92, 27.85], [-11.26, 8.24, 27.92], [-1.85, 8.29, 7.33], [-4.17, 5.19, 7.47], [-4.51, 3.28, 8.18], [-2.37, 6.3, 8.21], [-3.07, 2.32, 9.35], [-0.79, 2.97, 9.32], [1.22, 5.96, 9.44], [-7.24, 5.27, 9.62], [-4.1, 2.99, 11.26], [-1.88, 6.1, 11.31], [-1.97, 8.19, 11.34], [-3.97, 5.31, 11.41], [-7.11, 5.3, 13.1], [-3.14, 2.23, 13.2], [1.24, 6.11, 13.2], [-7.25, 2.99, 13.23], [-4.14, 5.27, 14.91], [-0.01, 0.01, 14.97], [-4.13, 3.0, 15.09], [-1.99, 8.26, 15.15], [1.16, 5.97, 16.83], [-7.17, 3.12, 16.86], [-7.26, 5.22, 16.86], [-2.99, 2.32, 16.96], [-1.83, 8.28, 18.64], [-4.12, 5.22, 18.73], [-4.04, 3.12, 18.73], [-1.97, 5.97, 18.77], [-3.15, 2.29, 20.44], [-1.0, 3.0, 20.51], [1.14, 5.98, 20.62], [-7.27, 5.27, 20.69], [-4.12, 2.99, 22.36], [-1.89, 6.11, 22.39], [-1.98, 8.2, 22.4], [-3.98, 5.3, 22.49], [-7.1, 5.31, 24.19], [-3.18, 2.23, 24.32], [1.25, 6.1, 24.3], [-7.21, 2.99, 24.34], [-4.06, 5.29, 25.96], [-14.52, 5.99, 25.98], [-4.11, 2.96, 26.33], [-2.06, 8.4, 26.35], [1.34, 5.35, 28.27], [-3.15, 8.99, 28.13], [-7.5, 5.42, 28.04], [-2.78, 2.01, 27.97], [-10.41, 4.3, 51.77], [-4.76, 8.89, 50.48], [-5.83, 7.39, 49.07], [-7.36, 8.53, 47.71], [-6.29, 10.02, 46.3], [-4.74, 8.9, 44.94], [-5.82, 7.41, 43.53], [-7.36, 8.53, 42.17], [-6.29, 10.02, 40.75], [-4.74, 8.9, 39.39], [-5.82, 7.41, 37.98], [-7.36, 8.53, 36.62], [-6.29, 10.02, 35.2], [-4.7, 8.94, 33.83], [-5.75, 7.46, 32.38], [-7.22, 8.57, 30.93], [-6.32, 10.14, 29.42], [-9.55, 5.5, 51.93], [-6.39, 9.89, 53.18], [-8.27, 7.28, 51.77], [-6.91, 5.9, 50.48], [-7.98, 4.41, 49.07], [-9.51, 5.55, 47.71], [-8.43, 7.04, 46.3], [-6.89, 5.92, 44.94], [-7.96, 4.43, 43.53], [-9.51, 5.54, 42.17], [-8.43, 7.04, 40.75], [-6.89, 5.92, 39.39], [-7.96, 4.43, 37.98], [-9.51, 5.54, 36.62], [-8.43, 7.04, 35.2], [-6.84, 5.98, 33.83], [-7.92, 4.49, 32.42], [-9.47, 5.51, 30.96], [-8.32, 7.0, 29.56], [-7.4, 8.48, 51.93], [-8.53, 6.91, 53.18], [-13.5, 6.54, 51.77], [-12.15, 5.16, 50.48], [-8.92, 9.63, 49.07], [-10.45, 10.77, 47.71], [-13.67, 6.29, 46.3], [-12.12, 5.17, 44.94], [-8.91, 9.65, 43.53], [-10.45, 10.76, 42.17], [-13.67, 6.29, 40.75], [-12.12, 5.17, 39.39], [-8.91, 9.65, 37.98], [-10.45, 10.76, 36.62], [-13.67, 6.29, 35.2], [-12.13, 5.17, 33.76], [-8.9, 9.65, 32.28], [-10.56, 10.77, 30.95], [0.39, 0.6, 29.54], [-12.64, 7.74, 51.93], [-13.77, 6.16, 53.18], [-11.36, 9.52, 51.77], [-10.0, 8.14, 50.48], [-11.07, 6.65, 49.07], [-12.6, 7.78, 47.71], [-11.52, 9.27, 46.3], [-9.98, 8.15, 44.94], [-11.05, 6.66, 43.53], [-12.6, 7.78, 42.17], [-11.52, 9.27, 40.75], [-9.98, 8.15, 39.39], [-11.05, 6.66, 37.98], [-12.6, 7.78, 36.62], [-11.52, 9.27, 35.2], [-9.98, 8.16, 33.76], [-11.07, 6.68, 32.29], [-12.67, 7.84, 30.91], [2.42, 3.69, 29.54], [-10.49, 10.72, 51.93], [-11.62, 9.14, 53.18], [-2.08, 2.81, 51.77], [-0.73, 1.43, 50.48], [2.5, 5.9, 49.07], [0.96, 7.04, 47.71], [-2.25, 2.56, 46.3], [-0.71, 1.44, 44.94], [2.51, 5.92, 43.53], [0.97, 7.04, 42.17], [-2.25, 2.56, 40.75], [-0.71, 1.44, 39.39], [2.51, 5.92, 37.98], [0.97, 7.04, 36.62], [-2.25, 2.56, 35.2], [-0.74, 1.41, 33.83], [2.47, 5.85, 32.43], [0.84, 6.96, 31.18], [-3.0, 2.91, 30.02], [-1.22, 4.01, 51.93], [-2.35, 2.43, 53.18], [0.06, 5.79, 51.77], [1.42, 4.41, 50.48], [0.35, 2.92, 49.07], [-1.18, 4.05, 47.71], [-0.11, 5.54, 46.3], [1.44, 4.43, 44.94], [0.37, 2.93, 43.53], [-1.18, 4.05, 42.17], [-0.11, 5.54, 40.75], [1.44, 4.43, 39.39], [0.37, 2.93, 37.98], [-1.18, 4.05, 36.62], [-0.11, 5.54, 35.2], [1.39, 4.37, 33.84], [0.32, 2.88, 32.4], [-1.3, 4.04, 31.15], [-0.8, 5.9, 29.86], [0.93, 6.99, 51.93], [-0.2, 5.41, 53.18], [-5.17, 5.05, 51.77], [-3.82, 3.67, 50.48], [-4.88, 2.17, 49.07], [-6.42, 3.31, 47.71], [-5.34, 4.8, 46.3], [-3.8, 3.68, 44.94], [-4.87, 2.19, 43.53], [-6.41, 3.31, 42.17], [-5.34, 4.8, 40.75], [-3.8, 3.68, 39.39], [-4.87, 2.19, 37.98], [-6.41, 3.31, 36.62], [-5.34, 4.8, 35.2], [-3.79, 3.68, 33.93], [-4.87, 2.14, 32.64], [-6.23, 3.37, 31.27], [-4.76, 4.44, 29.82], [-4.31, 6.25, 51.93], [-5.44, 4.67, 53.18], [-3.03, 8.03, 51.77], [-1.67, 6.65, 50.48], [-2.74, 5.15, 49.07], [-4.27, 6.29, 47.71], [-3.2, 7.78, 46.3], [-1.65, 6.66, 44.94], [-2.72, 5.17, 43.53], [-4.27, 6.29, 42.17], [-3.2, 7.78, 40.75], [-1.65, 6.66, 39.39], [-2.72, 5.17, 37.98], [-4.27, 6.29, 36.62], [-3.2, 7.78, 35.2], [-1.68, 6.62, 33.95], [-2.77, 5.19, 32.54], [-4.17, 6.32, 31.07], [-2.57, 7.57, 29.92], [-6.45, 3.26, 51.93], [-3.3, 7.65, 53.18]], "largest_force_eV_per_A": 0.052}, "run_times": ["structure search with the learned potential PET-MAD and D3 (296 atoms): 592 s on 16 vCPUs (AMD EPYC).", "r²SCAN+rVV10 potentials and edges of a bulk crystal in our DFT code, 2 runs (2 to 12 atoms): 5 to 11 s each on 16 vCPUs (AMD EPYC, Intel Xeon).", "HSE06 band edges of a bulk crystal in our DFT code, 2 runs (2 to 12 atoms): 6 to 19 s each on 16 vCPUs (AMD EPYC, Intel Xeon).", "r²SCAN+rVV10 relaxation of a slab in our DFT code, 3 runs (144 to 296 atoms): 130 to 1,064 s each on 16 vCPUs (AMD EPYC).", "r²SCAN+rVV10 single point of a slab in our DFT code (296 atoms): 462 s on 60 vCPUs (AMD EPYC).", "r²SCAN+rVV10 single point of a slab in our DFT code, 2 runs (144 to 152 atoms): 152 to 161 s each on 16 vCPUs (AMD EPYC, Intel Xeon)."]}